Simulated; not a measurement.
{"formula": "Zr2(AsO4)2(SO4)", "space_group": "Cc", "property": "Bader charges", "method": {"name": "r²SCAN, with Bader's analysis of the density", "program": "our DFT code", "known_error": "In our tests on over 100 crystals, our DFT code's and VASP's mean charges of an element differed by 0.01 e in the median, and by about 0.3 e at most, in perchlorates, where our DFT code's match a calculation with all the electrons."}, "notes": ["Sites are numbered by element in the order of the structure's list, and are given only where an element's atoms differ by 0.05 e or more.", "A Bader charge is not an oxidation state: in a salt it's usually smaller, and in an alloy it also counts how the atoms share the space.", "Our own script averages the atoms' charges, and gives any maximum of the density on a bond between two like atoms of a non-metal or metalloid to those atoms.", "The remaining notes are on the crystal's structure and ground state.", "The gap in r²SCAN is typically 20 to 30% too narrow, by our tests."], "structure": {"cell": {"a": 15.837, "b": 9.092, "c": 9.525, "beta": 124.76}, "sites": [["Zr", "4a", 0, 0.2485, 0], ["Zr", "4a", 0.2227, 0.2493, 0.6481], ["As", "4a", 0.1065, 0.032, 0.8182], ["As", "4a", 0.253, 0.3945, 0.3323], ["S", "4a", 0.4692, 0.1085, 0.8229], ["O", "4a", 0.0233, 0.0709, 0.1476], ["O", "4a", 0.0377, 0.1417, 0.8588], ["O", "4a", 0.0625, 0.3224, 0.4693], ["O", "4a", 0.1433, 0.3247, 0.1662], ["O", "4a", 0.1772, 0.1351, 0.7772], ["O", "4a", 0.1857, 0.0751, 0.486], ["O", "4a", 0.2591, 0.3742, 0.5121], ["O", "4a", 0.2568, 0.4256, 0.8017], ["O", "4a", 0.3484, 0.3028, 0.3446], ["O", "4a", 0.3789, 0.1775, 0.8056], ["O", "4a", 0.4684, 0.0496, 0.3555], ["O", "4a", 0.4634, 0.1274, 0.6647]], "relaxed_in": "r²SCAN", "starting_structure": "a guess, made by putting other elements into another crystal's structure, and relaxing or resizing it with learned potentials"}, "values": {"mean_charges_e": {"Zr": 2.81, "As": 2.96, "S": 4.16, "O": -1.31}, "charges_of_unlike_sites_e": {"O1": -1.25, "O2": -1.24, "O3": -1.43, "O4": -1.26, "O5": -1.25, "O6": -1.26, "O7": -1.25, "O8": -1.24, "O9": -1.24, "O10": -1.41, "O11": -1.42, "O12": -1.43}, "mean_basin_volumes_Å3": {"Zr": 10.2, "As": 7.7, "S": 3.5, "O": 17.4}}, "ground_state": {"method": "r²SCAN", "program": "our DFT code", "energy_above_hull_meV_per_atom": 0, "magnetic_order": "none"}, "notes_on_the_results": {"notes": ["The basins leave out 12% of the cell, where the density is under 0.001 electrons per bohr³."]}, "run_times": {"this_property": ["Our DFT code, r²SCAN single point with Bader charges (34 atoms, 4×4×4 k-mesh): 34 s on 16 vCPUs (AMD EPYC)."]}}